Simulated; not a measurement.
{"series": "Wet etching by water, helped by NH₃, with 3 further water molecules: A bond on an edge of a ten-atom cage cut from silicon and capped with H, as on a (100) face", "what_changes": "the centre's groups", "about": "These values are gathered from the members' own records, and the series may have further members that aren't given here. A pair of members is compared in the methods that have both. The methods disagree on it if two put it in opposite orders, each by more than any stated margin, and it's otherwise too close to tell if one is within that margin. Signs are counted likewise. A percentage is null where the mean size is within the margin. Agreement between methods doesn't show that they're right.", "quantities": [{"quantity": "the free-energy barrier at 25 °C, in kJ/mol, as the largest rise from the separate reactants, their complex or an intermediate", "methods_and_checks": ["Each cluster is a free molecule, whose name gives the bond that breaks after a dash, or as atoms 1 and 2 of its SMILES, and one step's rate isn't a film's etch rate. The functionals' values are def2-TZVPD single points by PySCF 2.15.1, in SMD water unless another continuum is named, on B3LYP-D4's structures, which a learned potential proposed, and with B3LYP-D4's vibrations. Any CCSD(T) is Psi4 1.11's DLPNO, with MP2's correction to the basis limit and ωB97M-V's solvation. The separate reactants are the cluster alone, and the etchant with its waters, each at 1 mol/L but for water, which is pure. Every method's barrier is along the path whose top is the lowest found by ωB97M-V, though it may start from a minimum beside that path, and every method's highest free energy is on that same path, which needn't be the lowest by the other methods. These calculations missed their check against measurements. ωB97M-V's barriers are 13 kJ/mol (17%) off on average for molecules in water, and order 49 of 53 clearly different pairs rightly, but its differences are about as far off as the measured ones are large. Against films' etch rates it's 27 kJ/mol (30%) off for Si, Ge and their compounds, and 44 (54%) too low for metals' oxides. It orders only 24 of 35 clear pairs of films rightly, and wrongly makes nitride faster than silica in dilute HF, and Ge slower than Si in H₂O₂.", "Water's own path also runs in such a bath, so a barrier above water's doesn't mean that this etchant slows the step."], "members": [{"member": "SiH₂–Si on an edge of a ten-atom cage cut from silicon and capped with H, as on a (100) face", "note": "Direct.", "ωB97M-V": 74.1, "PBE0-D3(BJ)": 70.5, "r²SCAN-D4": 68.1, "LC-ωPBE-D3(BJ)": 80.4, "ωB97M-V in C-PCM": 79.6}, {"member": "SiH(OH)–Si on an edge of a ten-atom cage cut from silicon and capped with H, as on a (100) face", "note": "Direct. Its record lists a doubt.", "ωB97M-V": 47.3, "PBE0-D3(BJ)": 41.3, "r²SCAN-D4": 36.1, "LC-ωPBE-D3(BJ)": 50.5, "ωB97M-V in C-PCM": 53.7}, {"member": "SiHF–Si on an edge of a ten-atom cage cut from silicon and capped with H, as on a (100) face", "note": "Associative.", "ωB97M-V": 26.6, "PBE0-D3(BJ)": 32.2, "r²SCAN-D4": 27.9, "LC-ωPBE-D3(BJ)": 46.8, "ωB97M-V in C-PCM": 33.5}, {"member": "Si(OH)₂–Si on an edge of a ten-atom cage cut from silicon and capped with H, as on a (100) face", "note": "Associative.", "ωB97M-V": 46.8, "PBE0-D3(BJ)": 44.9, "r²SCAN-D4": 40.8, "LC-ωPBE-D3(BJ)": 49.8, "ωB97M-V in C-PCM": 53.6}, {"member": "Si(OH)F–Si on an edge of a ten-atom cage cut from silicon and capped with H, as on a (100) face", "note": "Associative.", "ωB97M-V": 42.5, "PBE0-D3(BJ)": 51.2, "r²SCAN-D4": 43.9, "ωB97M-V in C-PCM": 50.7}, {"member": "SiF₂–Si on an edge of a ten-atom cage cut from silicon and capped with H, as on a (100) face", "note": "Associative.", "ωB97M-V": 29.2, "PBE0-D3(BJ)": 38.0, "r²SCAN-D4": 32.0, "LC-ωPBE-D3(BJ)": 49.9, "ωB97M-V in C-PCM": 33.9}]}, {"quantity": "the path's highest free energy above the separate reactants at 25 °C, in kJ/mol", "methods_and_checks": ["Each cluster is a free molecule, whose name gives the bond that breaks after a dash, or as atoms 1 and 2 of its SMILES, and one step's rate isn't a film's etch rate. The functionals' values are def2-TZVPD single points by PySCF 2.15.1, in SMD water unless another continuum is named, on B3LYP-D4's structures, which a learned potential proposed, and with B3LYP-D4's vibrations. Any CCSD(T) is Psi4 1.11's DLPNO, with MP2's correction to the basis limit and ωB97M-V's solvation. The separate reactants are the cluster alone, and the etchant with its waters, each at 1 mol/L but for water, which is pure. Every method's barrier is along the path whose top is the lowest found by ωB97M-V, though it may start from a minimum beside that path, and every method's highest free energy is on that same path, which needn't be the lowest by the other methods. These calculations missed their check against measurements. ωB97M-V's barriers are 13 kJ/mol (17%) off on average for molecules in water, and order 49 of 53 clearly different pairs rightly, but its differences are about as far off as the measured ones are large. Against films' etch rates it's 27 kJ/mol (30%) off for Si, Ge and their compounds, and 44 (54%) too low for metals' oxides. It orders only 24 of 35 clear pairs of films rightly, and wrongly makes nitride faster than silica in dilute HF, and Ge slower than Si in H₂O₂.", "Water's own path also runs in such a bath, so a barrier above water's doesn't mean that this etchant slows the step."], "members": [{"member": "SiH₂–Si on an edge of a ten-atom cage cut from silicon and capped with H, as on a (100) face", "ωB97M-V": 74.1, "PBE0-D3(BJ)": 70.5, "r²SCAN-D4": 68.1, "LC-ωPBE-D3(BJ)": 80.4, "ωB97M-V in C-PCM": 79.6}, {"member": "SiH(OH)–Si on an edge of a ten-atom cage cut from silicon and capped with H, as on a (100) face", "ωB97M-V": 47.3, "PBE0-D3(BJ)": 41.3, "r²SCAN-D4": 36.1, "LC-ωPBE-D3(BJ)": 50.5, "ωB97M-V in C-PCM": 53.7}, {"member": "SiHF–Si on an edge of a ten-atom cage cut from silicon and capped with H, as on a (100) face", "ωB97M-V": 26.6, "PBE0-D3(BJ)": 32.2, "r²SCAN-D4": 27.9, "LC-ωPBE-D3(BJ)": 46.8, "ωB97M-V in C-PCM": 33.5}, {"member": "Si(OH)₂–Si on an edge of a ten-atom cage cut from silicon and capped with H, as on a (100) face", "ωB97M-V": 46.8, "PBE0-D3(BJ)": 42.6, "r²SCAN-D4": 36.6, "LC-ωPBE-D3(BJ)": 49.8, "ωB97M-V in C-PCM": 53.6}, {"member": "Si(OH)F–Si on an edge of a ten-atom cage cut from silicon and capped with H, as on a (100) face", "ωB97M-V": 42.5, "PBE0-D3(BJ)": 43.3, "r²SCAN-D4": 36.4, "ωB97M-V in C-PCM": 50.7}, {"member": "SiF₂–Si on an edge of a ten-atom cage cut from silicon and capped with H, as on a (100) face", "ωB97M-V": 29.2, "PBE0-D3(BJ)": 38.0, "r²SCAN-D4": 32.0, "LC-ωPBE-D3(BJ)": 31.9, "ωB97M-V in C-PCM": 33.9}]}]}